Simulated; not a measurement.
{"formula": "Cs3LuV2O8", "space_group": "P2_1/m", "property": "Bader charges", "method": {"name": "r²SCAN, with Bader's analysis of the density", "program": "our DFT code", "known_error": "In our tests on over 100 crystals, our DFT code's and VASP's mean charges of an element differed by 0.01 e in the median, and by about 0.3 e at most, in perchlorates, where our DFT code's match a calculation with all the electrons."}, "notes": ["Sites are numbered by element in the order of the structure's list, and are given only where an element's atoms differ by 0.05 e or more.", "A Bader charge is not an oxidation state: in a salt it's usually smaller, and in an alloy it also counts how the atoms share the space.", "Our own script averages the atoms' charges, and gives any maximum of the density on a bond between two like atoms of a non-metal or metalloid to those atoms.", "The remaining notes are on the crystal's structure and ground state.", "In a chromate or an alkali metal's vanadate, the gap in r²SCAN can be too wide, as four were by 15 to 23% in our tests."], "structure": {"cell": {"a": 8.35, "b": 6.029, "c": 10.439, "beta": 90.35}, "sites": [["Cs", "2e", 0.0049, 0.25, 0.2365], ["Cs", "2e", 0.2569, 0.25, 0.5821], ["Cs", "2e", 0.731, 0.25, 0.9139], ["Lu", "2e", 0.5115, 0.25, 0.2514], ["V", "2e", 0.2819, 0.25, 0.9203], ["V", "2e", 0.7104, 0.25, 0.5865], ["O", "2e", 0.0836, 0.25, 0.9326], ["O", "2e", 0.3603, 0.25, 0.0748], ["O", "2e", 0.6692, 0.25, 0.4234], ["O", "2e", 0.9077, 0.25, 0.6084], ["O", "4f", 0.3392, 0.0133, 0.838], ["O", "4f", 0.3654, 0.5133, 0.3414]], "relaxed_in": "r²SCAN", "starting_structure": "a guess, made by putting other elements into another crystal's structure, and relaxing or resizing it with learned potentials"}, "values": {"mean_charges_e": {"Cs": 0.87, "Lu": 2.27, "V": 2.23, "O": -1.17}, "charges_of_unlike_sites_e": {"O1": -1.06, "O2": -1.21, "O3": -1.2, "O4": -1.06, "O5": -1.2, "O6": -1.2}, "mean_basin_volumes_Å3": {"Cs": 33.4, "Lu": 12.1, "V": 7.3, "O": 17.0}}, "ground_state": {"method": "r²SCAN", "program": "our DFT code", "energy_above_hull_meV_per_atom": 0, "magnetic_order": "none"}, "run_times": {"this_property": ["Our DFT code, r²SCAN single point with Bader charges (28 atoms, 72 k-points): 27 s on 16 vCPUs (Intel Xeon)."]}}